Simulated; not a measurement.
{"reaction": "WF6 + SiCl2 → W(SiCl2F)F5", "what": "Insertion in the gas: SiCl2 inserts into the W–F bond.", "about": "One reaction of two uncharged molecules in the gas. The first is a precursor for atomic layer or chemical vapour deposition, a fragment of one or the product of its earlier exchanges, and the other a co-reactant, etchant, by-product or radical that it may meet. Such reactions run where doses overlap, and are only analogues of those on a surface. The reaction was listed by rule, so the same pair may react faster in another way, and its molecules may never have been made. Each is taken as a monomer, though some, such as BH3 and many of Al's, dimerise. Formulas show which atoms are joined, and no multiple bonds.", "method": {"program": "PySCF 2.15.1, in Gaussian basis sets with density fitting. Elements beyond Kr have scalar-relativistic core potentials, and lighter ones no relativity.", "search": "The learned potential OrbMol-v2 searched each molecule's shapes, conformers and spins. It sought the path from random guesses with the bonds half made, and by drawing the free molecules together, and followed each saddle down on both sides. Isomers of one complex are taken to interconvert freely.", "structures": "The lowest few forms of each molecule and the lowest path's saddles were relaxed in ωB97X-D3(BJ), in def2-TZVP with def2-SVP on C and H. So were that path's intermediates, and the reactants' complex and the deepest one where the potential binds them by over 34 kJ/mol, in one whole spin. That functional also gave the harmonic vibrations (by finite differences), the dipoles, the Mayer bond orders and the Hirshfeld charges, whose free atoms are spherical, spin-restricted Hartree–Fock ones.", "energies": "Single points on those structures in def2-TZVPD, with no counterpoise correction. ωB97M-V is the main method, and each molecule has the spin that is lowest in it. Open shells are unrestricted, and so is a singlet saddle, pair's complex or molecule with a partly filled d shell, where ωB97X-D3(BJ) finds that lower. Those states were tested for stability only in that functional, from which the others start. The d⁰ molecules of Cr, Ru and Os were tested too, unless a doubt says otherwise, but are taken as open shells only where all four functionals prefer that by 8 kJ/mol or more, since exact exchange favours it. Other singlet molecules are restricted and untested. r²SCAN has no exact exchange, and usually puts barriers too low. Spin–orbit coupling is left out, but for the levels of free O, OH and halogen atoms, which are from separate first-order PBE0 runs in our DFT code.", "CCSD(T)": "On restricted Hartree–Fock orbitals with a frozen core, in def2-TZVPP, plus MP2's change on going to def2-QZVPP. It isn't extrapolated to a complete basis. Transition metals' outer s and p shells, and the d shells of Ga to Br and In to I, are correlated in these valence bases with no counterpoise correction, which overbinds their saddles and complexes (by up to 26 kJ/mol, or 39%, in a few tests in MP2).", "thermal_terms": "Ideal gases at 1 bar, of rigid rotors with unscaled harmonic vibrations, each in one conformer. The entropy of modes under about 100 cm⁻¹ is damped by Grimme's formula. All the methods share these terms.", "rates": "Transition-state theory from the free reactants over each saddle, with Eckart's tunnelling. That is in series with their meeting, as hard spheres 5 Å across, and with the products' parting, by detailed balance with such a meeting (or for a single product, with its falling apart at kT/h). They're forward rates, in the limit of high pressure, with any complex in a steady state. An error of 10 kJ/mol changes one eightfold at 300 °C. The shared entropies' error can be tenfold too, and isn't in the spread."}, "known_errors": ["Against measurements on small molecules, ωB97M-V missed three of our five marks. Its reaction enthalpies are off by 7 kJ/mol on average (8%) in 27 cases with no transition metal, which passed, and by 20 (24%) in 14 with one, which missed. Its 16 rates of abstraction are off threefold on average, which passed. Its 12 other rates are off twentyfold, and their changes between like cases by 106%, which missed. The worst are its only two of transition metals: Ti(NMe2)4 with NH3 is ten million times too slow, for no known reason, and Fe(CO)4 with H2, which changes spin, 20,000 times too fast. Its 20 activation energies are off by 7 kJ/mol (42%), which missed. In that order CCSD(T), which lacks that Ti case, is off by 6%, 16%, elevenfold, eightfold and 21%. Four more cases have no calculated rate. Nearly all the rates are of silanes and germanes, and none is of Mo, W, Ru, Rh or Ir, nor of an exchange between centres, a silylation, an addition to an oxo or a transfer of O.", "In 47 random cases with a rate, most of them small, a separate search from other random starts gave one over ten times higher in 1 (2%), by 300,000 times, and over ten times lower in 2.", "DFT refines only the potential's lowest saddle for a stage, unless that fails. "], "molecules": {"WF6": {"spin": "singlet", "reacting_bonds": ["W–F 1.84 Å, order 1.09"], "charges_e": ["W +0.99"], "dipole_D": 0.0, "symmetry_number": 24}, "SiCl2": {"spin": "singlet", "dipole_D": 0.89, "symmetry_number": 2}, "W(SiCl2F)F5": {"spin": "singlet", "reacting_bonds": ["W–Si 2.55 Å, order 0.87", "Si–F 1.58 Å, order 1.20"], "charges_e": ["W +0.83", "Si +0.31"], "dipole_D": 0.42, "symmetry_number": 1}}, "the_parted_bond_in_the_product": "W–F 3.46 Å, order 0.00", "reaction_enthalpy_at_298_K_kJ_mol": {"ωB97M-V": -106.8, "PW6B95-D3(BJ)": -114.4, "PBE0-D3(BJ)": -121.1, "r²SCAN-D4": -117.2, "CCSD(T)": -118.0, "range": "14.3 kJ/mol, 12% of their mean size", "signs": "agree"}, "of_which_zero_point_kJ_mol": 6.7, "reaction_entropy_at_298_K_J_mol_K": -152.1, "ωB97M-V_reaction_free_energy_at_1_bar_kJ_mol": {"100 °C": -49.0, "200 °C": -32.4, "300 °C": -15.8, "400 °C": 0.8}, "paths": [{"whole_spin": "singlet", "tries": 192, "path": "The lowest found. A lower one may exist.", "stages": [{"saddle_between": "the reactants' complex and the product, by descents in DFT", "imaginary_mode_cm-1": "159i", "enthalpy_over_the_free_reactants_at_298_K_kJ_mol": {"ωB97M-V": 47.5, "PW6B95-D3(BJ)": 40.0, "PBE0-D3(BJ)": 39.5, "r²SCAN-D4": 36.0, "CCSD(T)": 49.4, "range": "13.4 kJ/mol, 32% of their mean size", "signs": "agree"}, "of_which_zero_point_kJ_mol": 2.2, "entropy_at_298_K_J_mol_K": -147.5, "parting": ["W–F 1.90 Å, order 0.84"], "forming": ["W–Si 3.22 Å, order 0.20", "Si–F 2.38 Å, order 0.14"], "charge_on_the_first_reactants_atoms_e": 0.02, "structure_Å": "W 0.00 0.00 0.00; F 1.61 -0.71 0.53; F -0.06 1.76 -0.73; F -0.05 0.85 1.62; F -1.81 0.15 -0.32; F 0.43 -0.51 -1.70; F -0.60 -1.64 0.58; Cl 2.45 2.76 -2.55; Si 2.28 2.19 -0.58; Cl 2.04 3.99 0.39"}]}], "rates": {"°C": [100, 200, 300, 400], "log10_rate_constant_cm3_per_molecule_and_s": {"ωB97M-V": [-20.9, -19.5, -18.6, -17.9], "PW6B95-D3(BJ)": [-19.9, -18.7, -17.9, -17.3], "PBE0-D3(BJ)": [-19.8, -18.6, -17.9, -17.3], "r²SCAN-D4": [-19.3, -18.3, -17.5, -17.0], "CCSD(T)": [-21.2, -19.7, -18.8, -18.1], "range": [1.9, 1.4, 1.3, 1.1]}, "ωB97M-V_log10_chance_per_collision": [-11.3, -10.0, -9.1, -8.5], "ωB97M-V_limited_at_300_°C_by": "a saddle", "ωB97M-V_tunnelling_factor_at_the_highest_saddle": [1.0, 1.0, 1.0, 1.0]}, "doubts": ["A single product has to lose its energy in collisions, so at a reactor's low pressure the rate can be far lower, or the product may fall apart in another way."], "run_times": ["search over shapes, conformers and spins, with the learned potential OrbMol-v2, 3 runs (3 to 10 atoms): 10 to 36 s each on 4 vCPUs (AMD EPYC, Intel Xeon).", "ωB97X-D3(BJ) relaxations and vibrations, and single points in four functionals, in PySCF (7 atoms): 278 s on 8 vCPUs (AMD EPYC).", "ωB97X-D3(BJ) relaxations and vibrations, and single points in four functionals, in PySCF (3 atoms): 74 s on 4 vCPUs (AMD EPYC).", "ωB97X-D3(BJ) relaxations and vibrations, and single points in four functionals, in PySCF, 2 runs (10 atoms): 985 to 1,580 s each on 16 vCPUs (AMD EPYC).", "search for a reaction's path, with the learned potential OrbMol-v2, 2 runs (10 atoms): 255 to 273 s each on 16 vCPUs (AMD EPYC, Intel Xeon).", "ωB97X-D3(BJ) saddle search and vibrations, and single points in four functionals, in PySCF (10 atoms): 2,232 s on 16 vCPUs (Intel Xeon).", "CCSD(T) in a triple-zeta basis, and MP2 in that and a quadruple-zeta one, in PySCF, 2 runs (10 atoms): 3,495 to 3,659 s each on 32 vCPUs (AMD EPYC, Intel Xeon).", "CCSD(T) in a triple-zeta basis, and MP2 in that and a quadruple-zeta one, in PySCF (7 atoms): 630 s on 16 vCPUs (AMD EPYC).", "CCSD(T) in a triple-zeta basis, and MP2 in that and a quadruple-zeta one, in PySCF (3 atoms): 32 s on 4 vCPUs (AMD EPYC)."]}